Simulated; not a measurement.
{"property": "ideal shear strength", "host": "InP", "host_structure": "zinc-blende", "load": "shear on (1 1 1) along [1 1 -2]", "guest": "Sn on 1 of 8 In sites", "cell": "In7SnP8", "series": ["The ideal strength of zinc-blende InP in shear on (1 1 1) along [1 1 -2], with a guest on 1 of 8 In sites", "The ideal strength of zinc-blende InP in shear on (1 1 1) along [1 1 -2], by its share of Sn on In sites"], "definition": "The crystal's (1 1 1) planes, whose normal is z, are sheared evenly towards [1 1 -2], which is x, with its atoms and the other five stresses relaxed. The guests form an ordered, neutral superlattice, whether or not so much would dissolve. Its planes of guests can set the peak, so a random solution's strength may be quite different. The ideal strength is the first peak of the true stress against the engineering strain, along a path that keeps the cell's periodicity and the symmetry that the load leaves. It is an upper bound for a crystal with no defects, and real ones usually fail far below it.", "method": "r²SCAN, PBEsol and RPBE each relaxed the crystal and followed its own path, in VASP 6.6.1 (a patched build), in a cell of 16 atoms with 216 k-points and Gaussian smearing of 0.1 eV. All values are from plane waves to 600 eV and the PAW datasets In_d_GW, Sn_d_GW and P_h. Stresses were corrected for the basis's Pulay stress. An optimiser of ours relaxed whatever the load's symmetry leaves free, until what was left should change the stress by about 1% or 0.02 GPa, though a point, even the peak, can be some 6% high where the crystal is about to give way. The highest point was then nudged, within that symmetry, and relaxed again more tightly. A fall of under 2% or 0.1 GPa isn't counted as a peak. The peak is the highest calculated point, so its strain can be off by half a step, and its stress can be about 2% low. HSE06 is a single point at r²SCAN's peak, on 8 k-points. Its stress is the slope of its energy along that path, with r²SCAN's change to the finer mesh added, so it only estimates its own peak. The runs had no spin, and at the highest stress a start from parallel moments found no lower state. With no load, the cell was also relaxed from a shake, which found nothing over 0.015 eV lower. It was then relaxed with each unlike bond of the guest pulled open by 1 Å, which found nothing over 0.01 eV lower. The pure host's path, on its own usual k-mesh, was tested near its highest stress, and further back if it was unstable there. The test took the phonons by finite displacements (Phonopy), at the 16 wavevectors of a supercell of 32 atoms with 48 k-points, and long waves in every direction from the elastic constants under that stress. It misses instabilities at other wavevectors, and any that has healed by that strain. Wavevectors are in the conventional cell's reciprocal vectors. Gaps are those on the k-mesh. There is no spin–orbit coupling, zero-point motion or temperature.", "known_errors": "Values of this sort haven't been checked against measurements. In a sample of cases, a finer k-mesh with less smearing moved most peaks by under 1%, but several metals' by up to 7%. Where a curve pauses, the mesh can also decide whether that pause counts as the first peak, and so change the value severalfold. Single points in a second code, our DFT code, on the same structures gave most peak stresses within 2%, and all over 1 GPa within 6%. Where PBEsol's peak was estimated in the same way as HSE06's, as a test, it missed that functional's own by 1% at the median, but by over 10% in a few cases. With free carriers the first slope is less certain than the peak. On the finer mesh with less smearing it rose by 6% with B in Si, though it didn't move with Si in AlN.", "doubts": ["Some of these results are doubtful; see the notes after them."], "peak_stress_GPa": {"r2SCAN": 3.6, "PBEsol": 2.71, "RPBE": 3.41, "HSE06": 3.98}, "agreement": "The methods span 1.27 GPa, or 37% of their mean size.", "strain_at_the_peak_percent": {"r2SCAN": 45.5, "PBEsol": 31.5, "RPBE": 45.5}, "how_the_path_ends": {"r2SCAN, PBEsol and RPBE": "The stress passes through a smooth peak."}, "earlier_instability": "Whether a distortion that the path forbids sets in earlier wasn't tested. In r²SCAN, in the pure host, no tested phonon or long wave is clearly unstable at a strain of 31.5%, where the stress is 96% of its highest.", "pure_host_peak_stress_on_the_same_k_points_GPa": {"r2SCAN": 4.76, "PBEsol": 3.98, "RPBE": 4.41}, "change_from_the_pure_host_percent": {"r2SCAN": -24.2, "PBEsol": -31.9, "RPBE": -22.7}, "agreement_on_the_change": "The methods agree on the sign. They span 9.2 percentage points, or 35% of their mean size.", "unstrained_crystal": {"space_group": "F-43m (216)", "conventional_cell_to_which_the_indices_refer_as_a_mean_over_the_supercell": {"r2SCAN": {"a_ang": 5.942}, "PBEsol": {"a_ang": 5.913}, "RPBE": {"a_ang": 6.057}}, "volume_that_the_guest_adds_good_to_about_1_r2SCAN_ang3": 7.6, "structure_r2SCAN": {"cell_ang": [[-2.426, 4.202, 6.862], [-2.426, -4.202, 6.862], [4.852, 0.0, 6.862]], "atoms_ang": ["P 0.000 0.000 2.604", "In 2.434 0.000 3.425", "P 2.397 0.000 5.994", "In -1.217 -2.108 3.425", "P -1.198 -2.075 5.994", "In 1.217 -2.108 6.867", "P 1.212 -2.099 9.435", "In -1.217 2.108 3.425", "P -1.198 2.075 5.994", "In 1.217 2.108 6.867", "P 1.212 2.099 9.435", "In -2.434 0.000 6.867", "P -2.424 0.000 9.435", "In 0.000 0.000 10.292", "P 0.000 0.000 12.864", "Sn 0.000 0.000 0.000"]}}, "path_r2SCAN": {"columns": ["strain_percent", "stress_GPa", "energy_meV_per_atom", "volume_change_percent", "strain_along_z_percent", "the_In–P_bond_that_stretches_most_ang", "gap_eV"], "rows": ["0.0 | 0.0 | 0.0 | 0.0 | 0.0 | 2.569 | 0.0", "1.4 | 0.26 | 0.3 | 0.0 | 0.0 | 2.565 | 0.0", "3.5 | 0.59 | 1.8 | -0.1 | 0.1 | 2.558 | 0.0", "7.0 | 1.01 | 6.4 | -0.4 | 0.5 | 2.549 | 0.0", "10.5 | 1.38 | 13.3 | -0.9 | 0.6 | 2.54 | 0.0", "14.0 | 1.76 | 22.3 | -1.5 | 0.7 | 2.538 | 0.0", "17.5 | 2.14 | 33.7 | -2.1 | 0.5 | 2.541 | 0.0", "21.0 | 2.5 | 47.2 | -2.8 | 0.3 | 2.549 | 0.0", "24.5 | 2.82 | 62.7 | -3.5 | 0.0 | 2.561 | 0.0", "28.0 | 3.08 | 80.1 | -4.3 | -0.4 | 2.575 | 0.0", "31.5 | 3.28 | 98.7 | -5.2 | -0.8 | 2.591 | 0.0", "35.0 | 3.41 | 118.2 | -6.1 | -1.3 | 2.61 | 0.0", "38.5 | 3.5 | 138.2 | -7.1 | -1.8 | 2.633 | 0.0", "42.0 | 3.57 | 158.5 | -8.3 | -2.3 | 2.655 | 0.0", "45.5 | 3.6 | 178.8 | -9.5 | -2.9 | 2.672 | 0.0", "47.2 | 3.55 | 188.8 | -10.2 | -3.2 | 2.675 | 0.0", "49.0 | 3.35 | 198.3 | -11.0 | -3.6 | 2.673 | 0.0"]}, "path_PBEsol_strain_percent_and_stress_GPa": "0.0 0.0; 1.4 0.24; 3.5 0.55; 7.0 0.97; 10.5 1.33; 14.0 1.63; 17.5 1.94; 21.0 2.22; 24.5 2.46; 28.0 2.64; 31.5 2.71; 35.0 2.7; 38.5 2.66; 42.0 2.61", "path_RPBE_strain_percent_and_stress_GPa": "0.0 0.0; 1.4 0.26; 3.5 0.64; 7.0 1.18; 10.5 1.65; 14.0 2.02; 17.5 2.33; 21.0 2.61; 24.5 2.85; 28.0 3.04; 31.5 3.19; 35.0 3.29; 38.5 3.35; 42.0 3.4; 45.5 3.41; 47.2 3.4; 49.0 3.24", "at_the_highest_stress_r2SCAN": {"space_group": "Cm (8)", "stresses_xx_yy_zz_yz_xz_xy_GPa_tension_positive": [-0.01, -0.01, 0.0, 0.0, 3.6, 0.0], "bonds_in_the_cell_with_their_lengths_unstrained_and_here_ang": ["2 In–P: 2.57 to 2.67", "2 In–P: 2.57 to 2.66", "4 In–P: 2.57 to 2.65", "3 In–P: 2.57 to 2.64", "3 In–P: 2.57 to 2.63", "1 Sn–P: 2.60 to 2.64", "1 Sn–P: 2.60 to 2.63", "2 In–P: 2.57 to 2.58", "4 In–P: 2.57 to 2.56", "8 In–P: 2.57 to 2.54", "2 Sn–P: 2.60 to 2.56"], "structure": {"cell_ang": [[0.904, 4.285, 6.662], [0.904, -4.285, 6.662], [7.558, 0.0, 6.662]], "atoms_ang": ["P 1.254 0.000 2.409", "In 3.738 0.000 3.392", "P 5.006 0.000 5.745", "In 0.362 -2.171 3.434", "P 1.703 -2.189 5.728", "In 4.140 -2.176 6.778", "P 5.510 -2.128 9.034", "In 0.362 2.171 3.434", "P 1.703 2.189 5.728", "In 4.140 2.176 6.778", "P 5.510 2.128 9.034", "In 0.812 0.000 6.771", "P 2.181 0.000 9.025", "In 4.602 0.000 10.092", "P 5.965 0.000 12.366", "Sn -0.157 0.000 0.175"]}}, "gaps_there_on_HSE06's_mesh_eV": {"HSE06": 0.0, "r2SCAN": 0.0}, "notes_on_the_results": {"doubts": ["HSE06's estimate is rough, since on its coarser k-mesh the same estimate of r²SCAN's own stress is 26% off.", "The peak is far out, so a distortion that the path forbids may well set in much earlier."]}, "run_times": ["r²SCAN relaxation of the crystal, in VASP, 2 runs (2 atoms): 41 to 186 s each on 16 vCPUs (AMD EPYC, Intel Xeon).", "r²SCAN relaxations of the crystal with its guest, in VASP (16 atoms): 1,086 s on 32 vCPUs (Intel Xeon).", "r²SCAN relaxation of the crystal, in VASP (16 atoms): 4,603 s on 32 vCPUs (Intel Xeon).", "r²SCAN relaxations along the path, in VASP, 9 runs (16 atoms): 1,342 to 2,240 s each on 32 vCPUs (AMD EPYC, Intel Xeon).", "r²SCAN relaxations along the path, in VASP, 7 runs (2 atoms): 278 to 1,731 s each on 16 vCPUs (AMD EPYC, Intel Xeon).", "r²SCAN phonons and stiffness of the unstrained crystal, in VASP (32 atoms): 2,566 s on 32 vCPUs (AMD EPYC).", "r²SCAN phonons and stiffness of the strained crystal, in VASP (32 atoms): 9,819 s on 32 vCPUs (Intel Xeon).", "r²SCAN single point at the peak, and a trial of moments, in VASP (16 atoms): 1,055 s on 32 vCPUs (Intel Xeon).", "HSE06 single point at the peak, in VASP (16 atoms): 2,370 s on 32 vCPUs (AMD EPYC).", "r²SCAN single point at the peak, in VASP (16 atoms): 72 s on 32 vCPUs (AMD EPYC).", "PBEsol relaxation of the crystal, in VASP (16 atoms): 222 s on 32 vCPUs (AMD EPYC).", "PBEsol relaxations along the path, in VASP, 5 runs (16 atoms): 1,449 to 2,241 s each on 32 vCPUs (AMD EPYC, Intel Xeon).", "PBEsol relaxation of the crystal, in VASP (2 atoms): 33 s on 16 vCPUs (AMD EPYC).", "PBEsol relaxations along the path, in VASP (2 atoms): 707 s on 16 vCPUs (AMD EPYC).", "RPBE relaxation of the crystal, in VASP (16 atoms): 173 s on 32 vCPUs (Intel Xeon).", "RPBE relaxations along the path, in VASP, 6 runs (16 atoms): 800 to 1,534 s each on 32 vCPUs (AMD EPYC, Intel Xeon).", "RPBE relaxation of the crystal, in VASP (2 atoms): 25 s on 16 vCPUs (Intel Xeon).", "RPBE relaxations along the path, in VASP (2 atoms): 771 s on 16 vCPUs (AMD EPYC)."]}